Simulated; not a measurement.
{"material": "F-43m CdTe(110) on P2₁/m V₂O₅(001)", "family": "junctions of semiconductors and insulators", "design": {"substrate": "V2O5", "film": "CdTe", "fit": 1}, "method": "One abrupt interface between two stoichiometric slabs in vacuum, at 0 K, with the film strained to the substrate. Indices are on the axes of each space group's standard setting. Each crystal was relaxed beforehand in r²SCAN+rVV10 in VASP. The learned potential PET-MAD ranked its faces and endings, and with D3 chose the arrangement, and but for magnetic metals and some other magnets set the film's thinning and inner displacements and each slab's far face, which DFT holds as they are. r²SCAN+rVV10 in our DFT code (PAW, 480 eV, dipole correction) relaxed up to 6 Å on each side of the interface, and the same atoms of each slab alone, for up to three pairs of endings. The values are those of the pair with the highest work of separation less the cost of its two cuts, which is the potential's less what the bare slabs gain in DFT. Band edges are those of the unstrained bulk crystals in HSE06, plus any spin–orbit shift from r²SCAN in VASP, lined up by the atoms' potentials in each slab's middle, and followed to the interface along any field there.", "check_against_measurements": {"summary": "The valence offsets were compared with published measurements on 103 pairs, whatever face was measured, and the conduction offsets on 40, many of them derived from measured gaps. They were 0.91 and 0.93 eV off (root mean square). Half of the valence offsets were within 0.38 eV, but 19 missed by over 1 eV, and the worst by 3.9 eV. Sorted afterwards, those with a face that is said to be made neutral by a partly filled plane, or with a warning of a field, did no better than predicting no change, and those with a gap of over 6 eV were about 1.2 eV off. The work and the dipole are unchecked. About a fifth of the library was added after this comparison: most of its magnets, ordered alloys and semimetals, every crystal of over 24 atoms, and those with Pr, Nd or a noble gas.", "properties": {"valence offset": {"bar": "missed, with a mean error in a change of 0.92 eV, against a bar of 0.35 and 1.76 for predicting no change", "least_change_taken_as_resolved": "0.95 eV"}, "conduction offset": {"bar": "missed, with a mean error in a change of 0.70 eV, against a bar of 0.35 and 1.42 for predicting no change", "least_change_taken_as_resolved": "0.95 eV"}}}, "known_limit": "Our DFT code often warns that a k-mesh, which is shifted off Γ, lacks the crystal's symmetry. For 107 bulk crystals with that warning, the HSE06 gaps were within 0.1 eV of VASP's. Its effect on the slabs is untested.", "warnings": ["Nothing tests how far the two crystals would react in time, or whether this interface could be grown. Other faces, endings or oxygen contents can give very different values."], "caution": "Some of these results are doubtful; see the notes after them.", "substrate": {"formula": "V2O5", "space_group": "P2_1/m", "lattice_lengths_A": [6.248, 3.549, 6.996], "face": "(001)", "cells_in_the_ending": 1, "outer_planes_before_relaxing": "O, VO at 1.5 Å, O₂ at 2.2 Å, V at 2.8 Å", "on_the_relaxed_bare_face": "each element's outermost atom lies at a depth of 0.0 Å for O and 1.5 Å for V", "hse06_gap_eV": 2.83, "r2scan_rvv10_gap_without_spin_orbit_coupling_eV": 1.75, "spin_orbit_coupling_included": false, "bare_ionisation_energy_eV": 9.77, "bare_electron_affinity_eV": 6.94}, "film": {"formula": "CdTe", "space_group": "F-43m", "lattice_lengths_A": [6.527, 6.527, 6.527], "face": "(110)", "cells_in_the_ending": 1, "outer_planes_before_relaxing": "CdTe, CdTe at 2.3 Å", "on_the_relaxed_bare_face": "each element's outermost atom lies at a depth of 0.0 Å for Te and 0.8 Å for Cd", "note": "The lattice lengths are the unstrained crystal's, and the bare levels the strained film's.", "hse06_gap_eV": 1.29, "r2scan_rvv10_gap_without_spin_orbit_coupling_eV": 1.17, "spin_orbit_coupling_included": true, "bare_ionisation_energy_eV": 5.43, "bare_electron_affinity_eV": 4.14}, "fit": "3 cells of CdTe(110) on 4 of V₂O₅(001), with [001] along [100], in 88.7 Å² and 228 atoms; the film is strained by +2.5% and −4.3% in the plane and +1.6% along its normal", "values": {"valence_offset_eV": 2.44, "conduction_offset_eV": 0.9, "work_of_separation_J_per_m2": 0.44, "shortest_distance_across_A": 2.33, "interface_dipole_eV": -1.9, "alignment": "staggered (type II), with the lower conduction edge in V₂O₅ and the higher valence edge in CdTe"}, "standard_errors": {"valence_offset_eV": 0.2, "conduction_offset_eV": 0.2, "interface_dipole_eV": 0.2}, "definitions": {"valence_offset_eV": "The film's valence edge less the substrate's.", "conduction_offset_eV": "The film's conduction edge less the substrate's.", "work_of_separation_J_per_m2": "The energy to part the interface into two relaxed slabs, with the film still strained.", "shortest_distance_across_A": "The shortest distance between an atom of the substrate and one of the film.", "interface_dipole_eV": "How far joining raises the film's levels against the substrate's, from where a common vacuum level puts them.", "standard_errors": "Rough allowances for tied endings, a field in a slab, charge in r²SCAN's bands or a semimetal's gap on the k-mesh. They aren't statistical, and leave out the method's own error."}, "search": ["the learned potential PET-MAD, with D3's dispersion, relaxed 32 placings, and has a work of separation of 0.58 J/m² for this one", "V₂O₅ ends, before relaxing and in one cell of its face, in O, VO at 1.5 Å, O₂ at 2.2 Å, V at 2.8 Å", "CdTe ends, before relaxing and in one cell of its face, in CdTe, CdTe at 2.3 Å"], "other_endings": [], "bonding": "shortest distance across 2.33 Å (Cd–O, the film's atom first); contacts within 1.17 times their covalent radii and 0.7 Å of both atoms' shortest: Cd–O 2.3 per nm² at 2.33 Å", "structure": {"cell_A": [[0.0, 6.248, 0.0], [-14.196, 0.0, 0.0], [0.0, 0.0, 57.6]], "symbols": "O O V O O V O O V O O V O O O O V O O V O O V O O V O O O O V O O V O O V O O V O O O O V O O V O O V O O V O O O O V O O V O O V O O V O O O O V O O V O O V O O V O O O O V O O V O O V O O V O O O O V O O V O O V O O V O O O O V O O V O O V O O V O O O O V O O V O O V O O V O O O O V O O V O O V O O V O O O O V O O V O O V O O V O O Cd Te Cd Te Cd Te Cd Te Cd Te Cd Te Cd Te Cd Te Cd Te Cd Te Cd Te Cd Te Cd Te Cd Te Cd Te Cd Te Cd Te Cd Te Cd Te Cd Te Cd Te Cd Te Cd Te Cd Te Cd Te Cd Te Cd Te Cd Te Cd Te Cd Te", "substrate_atoms": 168, "positions_from_the_learned_potential_A": [[-7.98, 1.88, 6.93], [-7.99, 5.88, 8.31], [-7.98, 1.48, 8.43], [-9.76, 1.51, 9.04], [-7.99, 3.38, 9.17], [-7.99, 4.91, 9.73], [-9.76, 5.21, 10.19], [-7.99, 0.82, 10.67], [-9.76, 1.13, 11.12], [-9.76, 2.66, 11.65], [-7.99, 4.53, 11.82], [-9.76, 4.57, 12.42], [-9.76, 0.15, 12.55], [-7.99, 1.95, 13.92], [-9.76, 4.15, 13.93], [-7.99, 5.95, 15.3], [-7.99, 1.55, 15.45], [-9.76, 1.56, 16.05], [-7.99, 3.43, 16.2], [-7.99, 4.97, 16.73], [-9.76, 5.29, 17.2], [-7.99, 0.85, 17.65], [-9.76, 1.16, 18.12], [-9.76, 2.71, 18.65], [-7.99, 4.58, 18.8], [-9.76, 4.58, 19.4], [-9.76, 0.19, 19.55], [-7.99, 1.99, 20.92], [-9.76, 4.18, 20.93], [-8.01, 6.02, 22.33], [-7.99, 1.62, 22.43], [-9.77, 1.64, 23.07], [-7.99, 3.5, 23.2], [-7.98, 5.03, 23.73], [-9.76, 5.33, 24.24], [-7.99, 0.98, 24.69], [-9.76, 1.31, 25.08], [-9.76, 2.81, 25.68], [-7.97, 4.68, 25.82], [-9.75, 4.78, 26.4], [-9.74, 0.31, 26.57], [-9.69, 4.32, 27.94], [-4.43, 1.88, 6.93], [-4.44, 5.88, 8.31], [-4.43, 1.48, 8.43], [-6.21, 1.51, 9.04], [-4.44, 3.38, 9.17], [-4.44, 4.91, 9.73], [-6.21, 5.21, 10.19], [-4.44, 0.82, 10.67], [-6.21, 1.13, 11.12], [-6.21, 2.66, 11.65], [-4.44, 4.53, 11.82], [-6.21, 4.57, 12.42], [-6.21, 0.15, 12.55], [-4.44, 1.95, 13.92], [-6.21, 4.15, 13.93], [-4.44, 5.95, 15.3], [-4.44, 1.55, 15.45], [-6.21, 1.56, 16.05], [-4.44, 3.43, 16.2], [-4.44, 4.97, 16.73], [-6.21, 5.29, 17.2], [-4.44, 0.85, 17.65], [-6.21, 1.16, 18.12], [-6.21, 2.71, 18.65], [-4.44, 4.58, 18.8], [-6.21, 4.58, 19.4], [-6.21, 0.19, 19.55], [-4.44, 1.99, 20.92], [-6.21, 4.18, 20.93], [-4.44, 6.02, 22.29], [-4.44, 1.61, 22.42], [-6.22, 1.64, 23.04], [-4.44, 3.49, 23.17], [-4.44, 5.02, 23.7], [-6.21, 5.33, 24.17], [-4.44, 0.98, 24.65], [-6.21, 1.3, 25.06], [-6.21, 2.8, 25.69], [-4.43, 4.68, 25.74], [-6.18, 4.75, 26.37], [-6.18, 0.29, 26.51], [-6.03, 4.37, 27.92], [-0.88, 1.88, 6.93], [-0.89, 5.88, 8.31], [-0.89, 1.48, 8.43], [-2.66, 1.51, 9.04], [-0.89, 3.38, 9.17], [-0.89, 4.91, 9.73], [-2.66, 5.21, 10.19], [-0.89, 0.82, 10.67], [-2.67, 1.13, 11.12], [-2.66, 2.66, 11.65], [-0.89, 4.53, 11.82], [-2.66, 4.57, 12.42], [-2.66, 0.15, 12.55], [-0.89, 1.95, 13.92], [-2.66, 4.15, 13.93], [-0.89, 5.95, 15.3], [-0.89, 1.55, 15.45], [-2.66, 1.56, 16.05], [-0.89, 3.43, 16.2], [-0.89, 4.97, 16.73], [-2.66, 5.29, 17.2], [-0.89, 0.85, 17.65], [-2.66, 1.16, 18.12], [-2.66, 2.71, 18.65], [-0.89, 4.58, 18.8], [-2.66, 4.58, 19.4], [-2.66, 0.19, 19.55], [-0.89, 1.99, 20.92], [-2.66, 4.18, 20.93], [-0.86, 6.02, 22.32], [-0.88, 1.61, 22.43], [-2.65, 1.64, 23.04], [-0.88, 3.5, 23.2], [-0.89, 5.03, 23.73], [-2.66, 5.33, 24.17], [-0.88, 0.98, 24.68], [-2.66, 1.3, 25.06], [-2.66, 2.8, 25.69], [-0.9, 4.68, 25.81], [-2.69, 4.75, 26.37], [-2.68, 0.29, 26.5], [-2.83, 4.38, 27.91], [-11.53, 1.88, 6.93], [-11.54, 5.88, 8.31], [-11.53, 1.48, 8.43], [-13.31, 1.51, 9.04], [-11.54, 3.38, 9.17], [-11.54, 4.91, 9.73], [-13.31, 5.21, 10.19], [-11.54, 0.82, 10.67], [-13.31, 1.13, 11.12], [-13.31, 2.66, 11.65], [-11.54, 4.53, 11.82], [-13.31, 4.57, 12.42], [-13.31, 0.15, 12.55], [-11.53, 1.95, 13.92], [-13.31, 4.15, 13.93], [-11.53, 5.95, 15.3], [-11.53, 1.55, 15.45], [-13.31, 1.56, 16.05], [-11.53, 3.43, 16.2], [-11.53, 4.97, 16.73], [-13.31, 5.29, 17.2], [-11.53, 0.85, 17.65], [-13.31, 1.16, 18.12], [-13.31, 2.71, 18.65], [-11.53, 4.58, 18.8], [-13.31, 4.58, 19.4], [-13.31, 0.19, 19.55], [-11.53, 1.99, 20.92], [-13.31, 4.18, 20.93], [-11.53, 6.02, 22.35], [-11.53, 1.63, 22.43], [-13.3, 1.64, 23.06], [-11.53, 3.51, 23.21], [-11.53, 5.04, 23.75], [-13.31, 5.33, 24.24], [-11.53, 0.97, 24.71], [-13.31, 1.31, 25.08], [-13.31, 2.81, 25.67], [-11.53, 4.7, 25.85], [-13.33, 4.79, 26.4], [-13.33, 0.31, 26.56], [-13.39, 4.32, 27.93], [-2.09, 5.73, 49.89], [-13.91, 4.49, 50.67], [-13.91, 3.15, 48.2], [-2.08, 1.58, 48.08], [-2.08, 6.2, 45.78], [-13.91, 4.65, 45.78], [-13.91, 3.08, 43.44], [-2.08, 1.53, 43.44], [-2.08, 6.2, 41.09], [-13.91, 4.65, 41.09], [-13.91, 3.08, 38.75], [-2.08, 1.53, 38.75], [-2.08, 6.2, 36.4], [-13.91, 4.65, 36.4], [-13.91, 3.08, 34.06], [-2.08, 1.53, 34.06], [-2.1, 0.02, 31.61], [-13.93, 4.69, 31.79], [-13.85, 2.82, 29.68], [-2.07, 1.47, 29.28], [-6.82, 5.73, 49.89], [-4.45, 4.49, 50.67], [-4.45, 3.15, 48.2], [-6.82, 1.58, 48.08], [-6.82, 6.2, 45.78], [-4.45, 4.65, 45.78], [-4.45, 3.08, 43.44], [-6.81, 1.53, 43.44], [-6.82, 6.2, 41.09], [-4.45, 4.65, 41.09], [-4.45, 3.08, 38.75], [-6.81, 1.53, 38.75], [-6.82, 6.2, 36.4], [-4.45, 4.65, 36.4], [-4.45, 3.08, 34.06], [-6.81, 1.53, 34.06], [-6.8, 0.02, 31.62], [-4.45, 4.69, 31.75], [-4.45, 2.97, 29.5], [-6.83, 1.47, 29.28], [-11.55, 5.73, 49.89], [-9.18, 4.49, 50.67], [-9.18, 3.15, 48.2], [-11.55, 1.58, 48.08], [-11.55, 6.2, 45.78], [-9.18, 4.65, 45.78], [-9.18, 3.08, 43.44], [-11.55, 1.53, 43.44], [-11.55, 6.2, 41.09], [-9.18, 4.65, 41.09], [-9.18, 3.08, 38.75], [-11.55, 1.53, 38.75], [-11.55, 6.2, 36.4], [-9.18, 4.65, 36.4], [-9.18, 3.08, 34.06], [-11.55, 1.53, 34.06], [-11.55, 6.23, 31.65], [-9.17, 4.69, 31.79], [-9.24, 2.82, 29.68], [-11.55, 1.33, 29.27]], "relaxed_positions_A": [[-7.98, 1.88, 6.93], [-7.99, 5.88, 8.31], [-7.98, 1.48, 8.43], [-9.76, 1.51, 9.04], [-7.99, 3.38, 9.17], [-7.99, 4.91, 9.73], [-9.76, 5.21, 10.19], [-7.99, 0.82, 10.67], [-9.76, 1.13, 11.12], [-9.76, 2.66, 11.65], [-7.99, 4.53, 11.82], [-9.76, 4.57, 12.42], [-9.76, 0.15, 12.55], [-7.99, 1.95, 13.92], [-9.76, 4.15, 13.93], [-7.99, 5.95, 15.3], [-7.99, 1.55, 15.45], [-9.76, 1.56, 16.05], [-7.99, 3.43, 16.2], [-7.99, 4.97, 16.73], [-9.76, 5.29, 17.2], [-7.99, 0.85, 17.65], [-9.76, 1.16, 18.12], [-9.76, 2.71, 18.65], [-7.99, 4.58, 18.8], [-9.76, 4.58, 19.4], [-9.76, 0.19, 19.55], [-7.99, 1.99, 20.92], [-9.76, 4.18, 20.93], [-8.01, 6.01, 22.32], [-7.99, 1.63, 22.43], [-9.77, 1.64, 23.05], [-7.99, 3.5, 23.19], [-7.98, 5.04, 23.73], [-9.76, 5.34, 24.25], [-7.98, 0.95, 24.66], [-9.76, 1.27, 25.11], [-9.76, 2.79, 25.69], [-7.97, 4.67, 25.83], [-9.74, 4.72, 26.41], [-9.73, 0.28, 26.56], [-9.68, 4.29, 27.95], [-4.43, 1.88, 6.93], [-4.44, 5.88, 8.31], [-4.43, 1.48, 8.43], [-6.21, 1.51, 9.04], [-4.44, 3.38, 9.17], [-4.44, 4.91, 9.73], [-6.21, 5.21, 10.19], [-4.44, 0.82, 10.67], [-6.21, 1.13, 11.12], [-6.21, 2.66, 11.65], [-4.44, 4.53, 11.82], [-6.21, 4.57, 12.42], [-6.21, 0.15, 12.55], [-4.44, 1.95, 13.92], [-6.21, 4.15, 13.93], [-4.44, 5.95, 15.3], [-4.44, 1.55, 15.45], [-6.21, 1.56, 16.05], [-4.44, 3.43, 16.2], [-4.44, 4.97, 16.73], [-6.21, 5.29, 17.2], [-4.44, 0.85, 17.65], [-6.21, 1.16, 18.12], [-6.21, 2.71, 18.65], [-4.44, 4.58, 18.8], [-6.21, 4.58, 19.4], [-6.21, 0.19, 19.55], [-4.44, 1.99, 20.92], [-6.21, 4.18, 20.93], [-4.44, 6.01, 22.29], [-4.44, 1.62, 22.43], [-6.22, 1.63, 23.03], [-4.44, 3.49, 23.17], [-4.44, 5.03, 23.7], [-6.21, 5.34, 24.18], [-4.44, 0.95, 24.62], [-6.21, 1.26, 25.08], [-6.21, 2.78, 25.7], [-4.43, 4.66, 25.74], [-6.18, 4.68, 26.38], [-6.18, 0.27, 26.5], [-6.02, 4.34, 27.93], [-0.88, 1.88, 6.93], [-0.89, 5.88, 8.31], [-0.89, 1.48, 8.43], [-2.66, 1.51, 9.04], [-0.89, 3.38, 9.17], [-0.89, 4.91, 9.73], [-2.66, 5.21, 10.19], [-0.89, 0.82, 10.67], [-2.67, 1.13, 11.12], [-2.66, 2.66, 11.65], [-0.89, 4.53, 11.82], [-2.66, 4.57, 12.42], [-2.66, 0.15, 12.55], [-0.89, 1.95, 13.92], [-2.66, 4.15, 13.93], [-0.89, 5.95, 15.3], [-0.89, 1.55, 15.45], [-2.66, 1.56, 16.05], [-0.89, 3.43, 16.2], [-0.89, 4.97, 16.73], [-2.66, 5.29, 17.2], [-0.89, 0.85, 17.65], [-2.66, 1.16, 18.12], [-2.66, 2.71, 18.65], [-0.89, 4.58, 18.8], [-2.66, 4.58, 19.4], [-2.66, 0.19, 19.55], [-0.89, 1.99, 20.92], [-2.66, 4.18, 20.93], [-0.86, 6.01, 22.32], [-0.88, 1.63, 22.43], [-2.65, 1.63, 23.03], [-0.88, 3.5, 23.19], [-0.89, 5.04, 23.73], [-2.66, 5.34, 24.18], [-0.89, 0.95, 24.66], [-2.66, 1.26, 25.08], [-2.66, 2.78, 25.7], [-0.9, 4.67, 25.83], [-2.69, 4.68, 26.38], [-2.69, 0.27, 26.5], [-2.85, 4.34, 27.93], [-11.53, 1.88, 6.93], [-11.54, 5.88, 8.31], [-11.53, 1.48, 8.43], [-13.31, 1.51, 9.04], [-11.54, 3.38, 9.17], [-11.54, 4.91, 9.73], [-13.31, 5.21, 10.19], [-11.54, 0.82, 10.67], [-13.31, 1.13, 11.12], [-13.31, 2.66, 11.65], [-11.54, 4.53, 11.82], [-13.31, 4.57, 12.42], [-13.31, 0.15, 12.55], [-11.53, 1.95, 13.92], [-13.31, 4.15, 13.93], [-11.53, 5.95, 15.3], [-11.53, 1.55, 15.45], [-13.31, 1.56, 16.05], [-11.53, 3.43, 16.2], [-11.53, 4.97, 16.73], [-13.31, 5.29, 17.2], [-11.53, 0.85, 17.65], [-13.31, 1.16, 18.12], [-13.31, 2.71, 18.65], [-11.53, 4.58, 18.8], [-13.31, 4.58, 19.4], [-13.31, 0.19, 19.55], [-11.53, 1.99, 20.92], [-13.31, 4.18, 20.93], [-11.53, 6.02, 22.35], [-11.53, 1.64, 22.44], [-13.3, 1.64, 23.05], [-11.53, 3.51, 23.21], [-11.53, 5.04, 23.75], [-13.31, 5.34, 24.25], [-11.53, 0.94, 24.7], [-13.31, 1.27, 25.11], [-13.31, 2.79, 25.69], [-11.53, 4.68, 25.86], [-13.33, 4.72, 26.41], [-13.34, 0.28, 26.56], [-13.39, 4.29, 27.95], [-2.09, 5.65, 49.87], [-13.92, 4.41, 50.65], [-13.92, 3.07, 48.18], [-2.09, 1.51, 48.06], [-2.09, 6.13, 45.76], [-13.92, 4.58, 45.76], [-13.92, 3.0, 43.42], [-2.09, 1.45, 43.42], [-2.09, 6.13, 41.07], [-13.92, 4.58, 41.07], [-13.92, 3.0, 38.73], [-2.09, 1.45, 38.73], [-2.09, 6.13, 36.38], [-13.92, 4.58, 36.38], [-13.92, 3.0, 34.04], [-2.09, 1.45, 34.04], [-2.1, -0.03, 31.6], [-13.92, 4.64, 31.78], [-13.83, 2.78, 29.67], [-2.07, 1.47, 29.29], [-6.82, 5.65, 49.87], [-4.45, 4.41, 50.65], [-4.45, 3.07, 48.18], [-6.82, 1.51, 48.06], [-6.82, 6.13, 45.76], [-4.45, 4.58, 45.76], [-4.45, 3.0, 43.42], [-6.82, 1.45, 43.42], [-6.82, 6.13, 41.07], [-4.45, 4.58, 41.07], [-4.45, 3.0, 38.73], [-6.82, 1.45, 38.73], [-6.82, 6.13, 36.38], [-4.45, 4.58, 36.38], [-4.45, 3.0, 34.04], [-6.82, 1.45, 34.04], [-6.81, -0.03, 31.6], [-4.45, 4.63, 31.74], [-4.46, 2.96, 29.46], [-6.84, 1.46, 29.29], [-11.55, 5.65, 49.87], [-9.19, 4.41, 50.65], [-9.18, 3.07, 48.18], [-11.55, 1.51, 48.06], [-11.55, 6.13, 45.76], [-9.18, 4.58, 45.76], [-9.18, 3.0, 43.42], [-11.55, 1.45, 43.42], [-11.55, 6.13, 41.07], [-9.18, 4.58, 41.07], [-9.18, 3.0, 38.73], [-11.55, 1.45, 38.73], [-11.55, 6.13, 36.38], [-9.18, 4.58, 36.38], [-9.18, 3.0, 34.04], [-11.55, 1.45, 34.04], [-11.55, 6.2, 31.61], [-9.18, 4.64, 31.78], [-9.26, 2.78, 29.68], [-11.55, 1.29, 29.2]], "largest_force_eV_per_A": 0.02}, "notes_on_the_results": {"warnings": ["In r²SCAN's narrower gaps the two crystals' bands overlap, so charge that passes between them may make the offsets too small."]}, "run_times": ["structure search with the learned potential PET-MAD and D3 (228 atoms): 721 s on 16 vCPUs (AMD EPYC).", "r²SCAN+rVV10 potentials and edges of a bulk crystal in our DFT code, 2 runs (2 to 14 atoms): 4 to 6 s each on 16 vCPUs (AMD EPYC).", "HSE06 band edges of a bulk crystal in our DFT code, 2 runs (2 to 14 atoms): 9 to 11 s each on 16 vCPUs (AMD EPYC).", "r²SCAN+rVV10 relaxation of a slab in our DFT code, 3 runs (60 to 228 atoms): 78 to 2,419 s each on 16 vCPUs (AMD EPYC, Intel Xeon).", "r²SCAN+rVV10 single point of a slab in our DFT code, 3 runs (60 to 228 atoms): 66 to 1,092 s each on 16 vCPUs (AMD EPYC, Intel Xeon)."]}